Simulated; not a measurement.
{"formula": "Nb12RhPt3", "space_group": "Pmmm", "property": "Bader charges", "method": {"name": "r²SCAN, with Bader's analysis of the density", "program": "our DFT code", "known_error": "In our tests on over 100 crystals, our DFT code's and VASP's mean charges of an element differed by 0.01 e in the median, and by about 0.3 e at most, in perchlorates, where our DFT code's match a calculation with all the electrons."}, "notes": ["Sites are numbered by element in the order of the structure's list, and are given only where an element's atoms differ by 0.05 e or more.", "A Bader charge is not an oxidation state: in a salt it's usually smaller, and in an alloy it also counts how the atoms share the space.", "Our own script averages the atoms' charges, and gives any maximum of the density on a bond between two like atoms of a non-metal or metalloid to those atoms.", "Electrons between the atoms, as in an electride, count as an atom's unless the density has a maximum there.", "The values leave out spin–orbit coupling."], "structure": {"cell": {"a": 5.166, "b": 5.164, "c": 10.332}, "sites": [["Nb", "2m", 0, 0.2515, 0], ["Nb", "2n", 0, 0.2498, 0.5], ["Nb", "2s", 0.5, 0, 0.1242], ["Nb", "2s", 0.5, 0, 0.3748], ["Nb", "4x", 0.2508, 0.5, 0.2485], ["Rh", "1f", 0.5, 0.5, 0], ["Pt", "1h", 0.5, 0.5, 0.5], ["Pt", "2q", 0, 0, 0.2504]], "relaxed_in": "r²SCAN", "starting_structure": "a guess, made by putting other elements into another crystal's structure, and relaxing or resizing it with learned potentials"}, "values": {"mean_charges_e": {"Nb": 0.68, "Rh": -1.78, "Pt": -2.13}, "charges_of_unlike_sites_e": {"Nb1": 0.64, "Nb2": 0.72, "Nb3": 0.66, "Nb4": 0.71, "Nb5": 0.68}, "mean_basin_volumes_Å3": {"Nb": 15.4, "Rh": 21.3, "Pt": 23.3}}, "ground_state": {"method": "r²SCAN", "program": "our DFT code", "energy_above_hull_meV_per_atom": 0, "magnetic_order": "none"}, "run_times": {"this_property": ["Our DFT code, r²SCAN single point with Bader charges (16 atoms, 320 k-points): 21 s on 16 vCPUs (AMD EPYC)."]}}